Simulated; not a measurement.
{"material": "I-42d SiO₂(001) on Fm-3m MgO(100)", "family": "junctions of semiconductors and insulators", "design": {"substrate": "MgO", "film": "SiO2 I-42d", "fit": 1}, "method": "One abrupt interface between two stoichiometric slabs in vacuum, at 0 K, with the film strained to the substrate. Indices are on the axes of each space group's standard setting. Each crystal was relaxed beforehand in r²SCAN+rVV10 in VASP. The learned potential PET-MAD ranked its faces and endings, and with D3 chose the arrangement, and but for magnetic metals and some other magnets set the film's thinning and inner displacements and each slab's far face, which DFT holds as they are. r²SCAN+rVV10 in our DFT code (PAW, 480 eV, dipole correction) relaxed up to 6 Å on each side of the interface, and the same atoms of each slab alone, for up to three pairs of endings. The values are those of the pair with the highest work of separation less the cost of its two cuts, which is the potential's less what the bare slabs gain in DFT. Band edges are those of the unstrained bulk crystals in HSE06, plus any spin–orbit shift from r²SCAN in VASP, lined up by the atoms' potentials in each slab's middle, and followed to the interface along any field there.", "check_against_measurements": {"summary": "The valence offsets were compared with published measurements on 103 pairs, whatever face was measured, and the conduction offsets on 40, many of them derived from measured gaps. They were 0.91 and 0.93 eV off (root mean square). Half of the valence offsets were within 0.38 eV, but 19 missed by over 1 eV, and the worst by 3.9 eV. Sorted afterwards, those with a face that is said to be made neutral by a partly filled plane, or with a warning of a field, did no better than predicting no change, and those with a gap of over 6 eV were about 1.2 eV off. The work and the dipole are unchecked. About a fifth of the library was added after this comparison: most of its magnets, ordered alloys and semimetals, every crystal of over 24 atoms, and those with Pr, Nd or a noble gas.", "properties": {"valence offset": {"bar": "missed, with a mean error in a change of 0.92 eV, against a bar of 0.35 and 1.76 for predicting no change", "least_change_taken_as_resolved": "0.95 eV"}, "conduction offset": {"bar": "missed, with a mean error in a change of 0.70 eV, against a bar of 0.35 and 1.42 for predicting no change", "least_change_taken_as_resolved": "0.95 eV"}}}, "known_limit": "Our DFT code often warns that a k-mesh, which is shifted off Γ, lacks the crystal's symmetry. For 107 bulk crystals with that warning, the HSE06 gaps were within 0.1 eV of VASP's. Its effect on the slabs is untested.", "warnings": ["Nothing tests how far the two crystals would react in time, or whether this interface could be grown. Other faces, endings or oxygen contents can give very different values."], "caution": "Some of these results are doubtful; see the notes after them.", "substrate": {"formula": "MgO", "space_group": "Fm-3m", "lattice_lengths_A": [4.185, 4.185, 4.185], "face": "(100)", "cells_in_the_ending": 1, "outer_planes_before_relaxing": "MgO, MgO at 2.1 Å", "on_the_relaxed_bare_face": "each element's outermost atom lies at a depth of 0.0 Å for O and 0.0 Å for Mg", "hse06_gap_eV": 6.69, "r2scan_rvv10_gap_without_spin_orbit_coupling_eV": 5.78, "spin_orbit_coupling_included": false, "bare_ionisation_energy_eV": 6.3, "bare_electron_affinity_eV": -0.39}, "film": {"formula": "SiO2", "space_group": "I-42d", "lattice_lengths_A": [4.886, 4.886, 7.298], "face": "(001)", "cells_in_the_ending": 1, "outer_planes_before_relaxing": "O, Si at 0.9 Å, O₂ at 1.8 Å, Si at 2.7 Å (the cut goes through a plane of O₂, and leaves it partly filled, with O)", "on_the_relaxed_bare_face": "each element's outermost atom lies at a depth of 0.0 Å for O and 1.0 Å for Si", "note": "The lattice lengths are the unstrained crystal's, and the bare levels the strained film's.", "hse06_gap_eV": 7.83, "r2scan_rvv10_gap_without_spin_orbit_coupling_eV": 6.53, "spin_orbit_coupling_included": false, "bare_ionisation_energy_eV": 11.49, "bare_electron_affinity_eV": 3.66}, "fit": "2 cells of SiO₂(001) on 5 of MgO(100), with [110] along [01-3], in 43.8 Å² and 150 atoms; the film is strained by −4.2% and −4.2% in the plane and +2.3% along its normal", "values": {"valence_offset_eV": -1.52, "conduction_offset_eV": -0.39, "work_of_separation_J_per_m2": 1.61, "shortest_distance_across_A": 1.65, "interface_dipole_eV": 3.67, "alignment": "staggered (type II), with the lower conduction edge in SiO₂ and the higher valence edge in MgO"}, "standard_errors": {}, "definitions": {"valence_offset_eV": "The film's valence edge less the substrate's.", "conduction_offset_eV": "The film's conduction edge less the substrate's.", "work_of_separation_J_per_m2": "The energy to part the interface into two relaxed slabs, with the film still strained.", "shortest_distance_across_A": "The shortest distance between an atom of the substrate and one of the film.", "interface_dipole_eV": "How far joining raises the film's levels against the substrate's, from where a common vacuum level puts them."}, "search": ["the learned potential PET-MAD, with D3's dispersion, relaxed 32 placings, and has a work of separation of 1.72 J/m² for this one", "MgO ends, before relaxing and in one cell of its face, in MgO, MgO at 2.1 Å", "SiO₂ ends, before relaxing and in one cell of its face, in O, Si at 0.9 Å, O₂ at 1.8 Å, Si at 2.7 Å (the cut goes through a plane of O₂, and leaves it partly filled, with O)"], "other_endings": [], "bonding": "shortest distance across 1.65 Å (Si–O, the film's atom first); contacts within 1.17 times their covalent radii and 0.7 Å of both atoms' shortest: Si–O 2.3 per nm² at 1.65 Å, O–Mg 6.9 per nm² at 2.10–2.24 Å", "structure": {"cell_A": [[2.959, 5.918, 0.0], [-5.918, 2.959, 0.0], [0.0, 0.0, 50.4]], "symbols": "Mg O Mg O Mg O Mg O Mg O Mg O Mg O Mg O Mg O Mg O Mg O Mg O Mg O Mg O Mg O Mg O Mg O Mg O Mg O Mg O Mg O Mg O Mg O Mg O Mg O Mg O Mg O Mg O Mg O Mg O Mg O Mg O Mg O Mg O Mg O Mg O Mg O Mg O Mg O Mg O Mg O Mg O Mg O Mg O Mg O O Si O O Si O O Si O O Si O O Si O O Si O O Si O O Si O O Si O O Si O O Si O O Si O O Si O O Si O O Si O O Si O O Si O O Si O O Si O O Si O", "substrate_atoms": 90, "positions_from_the_learned_potential_A": [[-2.96, 2.96, 6.68], [-1.48, 4.44, 6.66], [-1.48, 4.44, 8.77], [-2.96, 2.96, 8.79], [-0.0, 5.92, 10.86], [-1.48, 4.44, 10.88], [-1.48, 4.44, 12.96], [-2.96, 5.92, 12.96], [-2.96, 2.96, 15.06], [-1.48, 4.44, 15.06], [-1.48, 4.44, 17.15], [-0.0, 2.96, 17.15], [-2.97, 2.96, 19.25], [-1.48, 4.43, 19.19], [-1.49, 4.46, 21.2], [-2.91, 3.0, 21.37], [-3.07, 2.89, 23.56], [-1.51, 4.49, 24.41], [-2.96, 5.92, 6.68], [-1.48, 7.4, 6.66], [-1.48, 7.4, 8.77], [-2.96, 5.92, 8.79], [-2.96, 2.96, 10.86], [-1.48, 7.4, 10.88], [-1.48, 7.4, 12.96], [-2.96, 8.88, 12.96], [-2.96, 5.92, 15.06], [-1.48, 7.4, 15.06], [-1.48, 7.4, 17.15], [-0.0, 5.92, 17.15], [-2.97, 5.92, 19.24], [-1.47, 7.4, 19.23], [-1.49, 7.38, 21.32], [-2.94, 5.89, 21.29], [-2.98, 6.18, 23.89], [-1.37, 7.29, 23.25], [2.96, 5.92, 6.68], [-4.44, 4.44, 6.66], [-4.44, 4.44, 8.77], [2.96, 5.92, 8.79], [-2.96, 5.92, 10.86], [-4.44, 4.44, 10.88], [-4.44, 4.44, 12.96], [0.0, 2.96, 12.96], [0.0, 0.0, 15.06], [-4.44, 4.44, 15.06], [-4.44, 4.44, 17.15], [-2.96, 2.96, 17.15], [0.0, 0.01, 19.27], [-4.44, 4.44, 19.24], [-4.41, 4.45, 21.42], [-0.0, 0.01, 21.35], [2.93, 5.89, 23.56], [-4.41, 4.46, 23.47], [-0.0, 2.96, 6.68], [1.48, 4.44, 6.66], [1.48, 4.44, 8.77], [-0.0, 2.96, 8.79], [2.96, 5.92, 10.86], [1.48, 4.44, 10.88], [1.48, 4.44, 12.96], [0.0, 5.92, 12.96], [0.0, 2.96, 15.06], [1.48, 4.44, 15.06], [1.48, 4.44, 17.15], [-2.96, 5.92, 17.15], [0.01, 2.95, 19.26], [1.48, 4.43, 19.23], [1.49, 4.41, 21.38], [-0.04, 2.98, 21.37], [0.06, 2.88, 23.53], [1.34, 4.44, 23.39], [-0.0, 5.92, 6.68], [-1.48, 1.48, 6.66], [-1.48, 1.48, 8.77], [-0.0, 5.92, 8.79], [-0.0, 2.96, 10.86], [-1.48, 1.48, 10.88], [-1.48, 1.48, 12.96], [-2.96, 2.96, 12.96], [0.0, 5.92, 15.06], [-1.48, 1.48, 15.06], [-1.48, 1.48, 17.15], [2.96, 5.92, 17.15], [0.02, 5.92, 19.24], [-1.48, 1.48, 19.24], [-1.47, 1.49, 21.39], [-0.0, 5.88, 21.32], [0.07, 5.96, 23.47], [-1.46, 1.53, 23.47], [-3.4, 6.12, 43.74], [-2.35, 6.0, 42.66], [-1.91, 4.65, 41.95], [-0.14, 2.75, 41.84], [-0.93, 3.85, 40.95], [-4.37, 3.37, 40.19], [-3.28, 7.47, 39.86], [1.24, 4.71, 39.08], [0.94, 3.42, 38.16], [-3.11, 4.54, 38.17], [-4.05, 5.45, 37.22], [-3.13, 6.39, 36.29], [-4.96, 4.51, 36.29], [-1.83, 6.19, 35.35], [-2.03, 4.89, 34.42], [-0.15, 3.05, 34.42], [-1.09, 3.97, 33.49], [-4.61, 3.43, 32.55], [-3.49, 7.47, 32.55], [1.13, 4.71, 31.62], [0.82, 3.38, 30.78], [-3.22, 4.49, 30.61], [-4.11, 5.55, 29.8], [-3.1, 6.58, 29.09], [0.91, 2.01, 28.61], [-1.85, 6.34, 28.12], [-2.26, 5.35, 26.89], [-0.73, 3.28, 26.71], [-1.92, 4.07, 25.97], [-2.68, 7.71, 25.24], [-1.92, 1.68, 43.74], [-0.87, 1.56, 42.66], [2.53, 6.12, 41.95], [-1.62, 7.19, 41.84], [-2.41, 8.29, 40.95], [0.06, 4.85, 40.19], [-1.81, 3.03, 39.86], [-3.2, 3.23, 39.08], [-3.5, 1.94, 38.16], [1.33, 6.02, 38.17], [0.39, 6.93, 37.22], [-1.65, 1.95, 36.29], [-0.53, 5.99, 36.29], [-0.35, 1.75, 35.35], [-0.55, 0.45, 34.42], [-1.63, 7.49, 34.42], [-2.57, 8.41, 33.49], [-0.17, 4.91, 32.55], [-2.01, 3.03, 32.55], [-3.31, 3.23, 31.62], [-3.37, 1.95, 30.62], [1.41, 5.97, 30.65], [0.45, 6.84, 29.7], [-1.65, 1.65, 28.53], [-0.57, 5.81, 28.94], [-0.36, 1.98, 27.64], [0.12, 0.96, 26.49], [-1.45, 7.81, 27.6], [-4.81, 2.66, 26.25], [-3.28, 3.16, 25.7]], "relaxed_positions_A": [[-2.96, 2.96, 6.68], [-1.48, 4.44, 6.66], [-1.48, 4.44, 8.77], [-2.96, 2.96, 8.79], [-0.0, 5.92, 10.86], [-1.48, 4.44, 10.88], [-1.48, 4.44, 12.96], [-2.96, 5.92, 12.96], [-2.96, 2.96, 15.06], [-1.48, 4.44, 15.06], [-1.48, 4.44, 17.15], [0.0, 2.96, 17.15], [-2.97, 2.96, 19.25], [-1.48, 4.44, 19.21], [-1.49, 4.46, 21.2], [-2.91, 3.0, 21.4], [-3.06, 2.89, 23.55], [-1.53, 4.48, 24.49], [-2.96, 5.92, 6.68], [-1.48, 7.4, 6.66], [-1.48, 7.4, 8.77], [-2.96, 5.92, 8.79], [-2.96, 2.96, 10.86], [-1.48, 7.4, 10.88], [-1.48, 7.4, 12.96], [-2.96, 8.88, 12.96], [-2.96, 5.92, 15.06], [-1.48, 7.4, 15.06], [-1.48, 7.4, 17.15], [0.0, 5.92, 17.15], [-2.97, 5.92, 19.24], [-1.47, 7.4, 19.25], [-1.49, 7.37, 21.34], [-2.94, 5.89, 21.33], [-2.99, 6.17, 23.87], [-1.38, 7.3, 23.28], [2.96, 5.92, 6.68], [-4.44, 4.44, 6.66], [-4.44, 4.44, 8.77], [2.96, 5.92, 8.79], [-2.96, 5.92, 10.86], [-4.44, 4.44, 10.88], [-4.44, 4.44, 12.96], [0.0, 2.96, 12.96], [0.0, 0.0, 15.06], [-4.44, 4.44, 15.06], [-4.44, 4.44, 17.15], [-2.96, 2.96, 17.15], [0.0, 0.01, 19.27], [-4.44, 4.44, 19.26], [-4.41, 4.45, 21.42], [0.0, 0.01, 21.38], [2.94, 5.88, 23.56], [-4.39, 4.45, 23.51], [-0.0, 2.96, 6.68], [1.48, 4.44, 6.66], [1.48, 4.44, 8.77], [-0.0, 2.96, 8.79], [2.96, 5.92, 10.86], [1.48, 4.44, 10.88], [1.48, 4.44, 12.96], [0.0, 5.92, 12.96], [0.0, 2.96, 15.06], [1.48, 4.44, 15.06], [1.48, 4.44, 17.15], [-2.96, 5.92, 17.15], [0.01, 2.95, 19.25], [1.48, 4.44, 19.25], [1.49, 4.42, 21.38], [-0.04, 2.98, 21.39], [0.07, 2.87, 23.51], [1.34, 4.44, 23.41], [-0.0, 5.92, 6.68], [-1.48, 1.48, 6.66], [-1.48, 1.48, 8.77], [-0.0, 5.92, 8.79], [-0.0, 2.96, 10.86], [-1.48, 1.48, 10.88], [-1.48, 1.48, 12.96], [-2.96, 2.96, 12.96], [0.0, 5.92, 15.06], [-1.48, 1.48, 15.06], [-1.48, 1.48, 17.15], [2.96, 5.92, 17.15], [0.02, 5.92, 19.24], [-1.48, 1.48, 19.26], [-1.47, 1.49, 21.39], [-0.0, 5.88, 21.34], [0.07, 5.98, 23.47], [-1.46, 1.53, 23.5], [-3.44, 6.13, 43.79], [-2.38, 6.01, 42.72], [-1.94, 4.65, 42.0], [-0.18, 2.76, 41.89], [-0.96, 3.86, 41.0], [-4.41, 3.38, 40.24], [-3.32, 7.48, 39.91], [1.2, 4.71, 39.14], [0.9, 3.43, 38.21], [-3.14, 4.55, 38.22], [-4.08, 5.46, 37.27], [-3.16, 6.4, 36.34], [-5.0, 4.52, 36.34], [-1.86, 6.2, 35.41], [-2.06, 4.9, 34.47], [-0.18, 3.06, 34.47], [-1.12, 3.98, 33.54], [-4.64, 3.44, 32.61], [-3.52, 7.48, 32.61], [1.1, 4.72, 31.67], [0.79, 3.37, 30.86], [-3.24, 4.51, 30.68], [-4.15, 5.55, 29.86], [-3.16, 6.59, 29.14], [0.84, 1.97, 28.71], [-1.91, 6.34, 28.17], [-2.32, 5.33, 26.97], [-0.77, 3.29, 26.81], [-1.95, 4.06, 26.02], [-2.71, 7.7, 25.29], [-1.96, 1.69, 43.79], [-0.9, 1.57, 42.72], [2.49, 6.13, 42.0], [-1.65, 7.19, 41.89], [-2.44, 8.29, 41.0], [0.03, 4.86, 40.24], [-1.84, 3.04, 39.91], [-3.24, 3.23, 39.14], [-3.53, 1.95, 38.21], [1.3, 6.03, 38.22], [0.36, 6.94, 37.27], [-1.68, 1.96, 36.34], [-0.56, 6.0, 36.34], [-0.38, 1.76, 35.41], [-0.58, 0.46, 34.47], [-1.66, 7.5, 34.47], [-2.6, 8.42, 33.54], [-0.2, 4.92, 32.61], [-2.04, 3.04, 32.61], [-3.34, 3.24, 31.67], [-3.4, 1.95, 30.68], [1.36, 5.98, 30.72], [0.39, 6.84, 29.75], [-1.7, 1.61, 28.58], [-0.64, 5.8, 29.03], [-0.4, 1.97, 27.69], [0.12, 0.96, 26.56], [-1.49, 7.8, 27.65], [-4.83, 2.65, 26.29], [-3.3, 3.14, 25.77]], "largest_force_eV_per_A": 0.076}, "notes_on_the_results": {"warnings": ["Alone, the slab of SiO₂ has states deep in its gap, as a face that isn't fully reconstructed does. Its bare levels, the dipole and the work may therefore be far from a real surface's, and so may the line-up where the crystals hardly bond.", "The joined cell has rearranged, moving an atom of O in SiO₂ by 1.4 Å, and another search could end elsewhere.", "Alone, the slab of SiO₂ has rearranged, moving an atom of O by 1.6 Å, much as in the joined cell. Its bare levels are that slab's, and the work is measured against it."]}, "run_times": ["structure search with the learned potential PET-MAD and D3 (150 atoms): 266 s on 16 vCPUs (Intel Xeon).", "r²SCAN+rVV10 potentials and edges of a bulk crystal in our DFT code, 2 runs (2 to 6 atoms): 6 s each on 16 vCPUs (AMD EPYC, Intel Xeon).", "HSE06 band edges of a bulk crystal in our DFT code, 2 runs (2 to 6 atoms): 4 to 8 s each on 16 vCPUs (AMD EPYC).", "r²SCAN+rVV10 relaxation of a slab in our DFT code, 3 runs (60 to 150 atoms): 143 to 1,355 s each on 16 vCPUs (Intel Xeon).", "r²SCAN+rVV10 single point of a slab in our DFT code, 3 runs (60 to 150 atoms): 32 to 287 s each on 16 vCPUs (AMD EPYC, Intel Xeon)."]}